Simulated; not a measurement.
{"reaction": "Co(tmeda)Cl2 + CH3CH(CH3)OH → Co(CH3CH(CH3)O)(tmeda)Cl + HCl", "what": "Protolysis in the gas: the CH3CH(CH3)O of CH3CH(CH3)OH takes the place of Cl on Co, and that leaves with its H.", "abbreviations": {"tmeda": "tetramethylethylenediamine, C6H16N2", "CH3CH(CH3)O": "isopropoxide"}, "about": "One reaction of two uncharged molecules in the gas. The first is a precursor for atomic layer or chemical vapour deposition, a fragment of one or the product of its earlier exchanges, and the other a co-reactant, etchant, by-product or radical that it may meet. Such reactions run where doses overlap, and are only analogues of those on a surface. The reaction was listed by rule, so the same pair may react faster in another way, and its molecules may never have been made. Each is taken as a monomer, though some, such as BH3 and many of Al's, dimerise. Formulas show which atoms are joined, and no multiple bonds.", "method": {"program": "PySCF 2.15.1, in Gaussian basis sets with density fitting. Elements beyond Kr have scalar-relativistic core potentials, and lighter ones no relativity.", "search": "The learned potential OrbMol-v2 searched each molecule's shapes, conformers and spins. It sought the path from random guesses with the bonds half made, and by drawing the free molecules together, and followed each saddle down on both sides. Isomers of one complex are taken to interconvert freely.", "structures": "The lowest few forms of each molecule and the lowest path's saddles were relaxed in ωB97X-D3(BJ), in def2-TZVP with def2-SVP on C and H. So were that path's intermediates, and the reactants' complex and the deepest one where the potential binds them by over 34 kJ/mol, in one whole spin. That functional also gave the harmonic vibrations (by finite differences), the dipoles, the Mayer bond orders and the Hirshfeld charges, whose free atoms are spherical, spin-restricted Hartree–Fock ones.", "energies": "Single points on those structures in def2-TZVPD, with no counterpoise correction. ωB97M-V is the main method, and each molecule has the spin that is lowest in it. Open shells are unrestricted, and so is a singlet saddle, pair's complex or molecule with a partly filled d shell, where ωB97X-D3(BJ) finds that lower. Those states were tested for stability only in that functional, from which the others start. The d⁰ molecules of Cr, Ru and Os were tested too, unless a doubt says otherwise, but are taken as open shells only where all four functionals prefer that by 8 kJ/mol or more, since exact exchange favours it. Other singlet molecules are restricted and untested. r²SCAN has no exact exchange, and usually puts barriers too low. Spin–orbit coupling is left out, but for the levels of free O, OH and halogen atoms, which are from separate first-order PBE0 runs in our DFT code.", "thermal_terms": "Ideal gases at 1 bar, of rigid rotors with unscaled harmonic vibrations, each in one conformer. The entropy of modes under about 100 cm⁻¹ is damped by Grimme's formula. All the methods share these terms.", "rates": "Transition-state theory from the free reactants over each saddle, with Eckart's tunnelling. That is in series with their meeting, as hard spheres 5 Å across, and with the products' parting, by detailed balance with such a meeting (or for a single product, with its falling apart at kT/h). They're forward rates, in the limit of high pressure, with any complex in a steady state. An error of 10 kJ/mol changes one eightfold at 300 °C. The shared entropies' error can be tenfold too, and isn't in the spread."}, "known_errors": ["Against measurements on small molecules, ωB97M-V missed three of our five marks. Its reaction enthalpies are off by 7 kJ/mol on average (8%) in 27 cases with no transition metal, which passed, and by 20 (24%) in 14 with one, which missed. Its 16 rates of abstraction are off threefold on average, which passed. Its 12 other rates are off twentyfold, and their changes between like cases by 106%, which missed. The worst are its only two of transition metals: Ti(NMe2)4 with NH3 is ten million times too slow, for no known reason, and Fe(CO)4 with H2, which changes spin, 20,000 times too fast. Its 20 activation energies are off by 7 kJ/mol (42%), which missed. In that order CCSD(T), which lacks that Ti case, is off by 6%, 16%, elevenfold, eightfold and 21%. Four more cases have no calculated rate. Nearly all the rates are of silanes and germanes, and none is of Mo, W, Ru, Rh or Ir, nor of an exchange between centres, a silylation, an addition to an oxo or a transfer of O.", "In 47 random cases with a rate, most of them small, a separate search from other random starts gave one over ten times higher in 1 (2%), by 300,000 times, and over ten times lower in 2.", "DFT refines only the potential's lowest saddle for a stage, unless that fails. "], "molecules": {"Co(tmeda)Cl2": {"spin": "quartet", "reacting_bonds": ["Co–Cl 2.21 Å, order 0.85"], "charges_e": ["Co +0.26"], "dipole_D": 8.75, "symmetry_number": 2}, "CH3CH(CH3)OH": {"spin": "singlet", "reacting_bonds": ["H–O 0.96 Å, order 0.98"], "dipole_D": 1.7, "symmetry_number": 1}, "Co(CH3CH(CH3)O)(tmeda)Cl": {"spin": "quartet", "reacting_bonds": ["Co–O 1.85 Å, order 0.78"], "charges_e": ["Co +0.27"], "dipole_D": 7.22, "symmetry_number": 1}, "HCl": {"spin": "singlet", "reacting_bonds": ["H–Cl 1.28 Å, order 0.99"], "dipole_D": 1.26, "symmetry_number": 1}}, "reaction_enthalpy_at_298_K_kJ_mol": {"ωB97M-V": 87.9, "PW6B95-D3(BJ)": 88.2, "PBE0-D3(BJ)": 92.2, "r²SCAN-D4": 81.0, "range": "11.2 kJ/mol, 13% of their mean size", "signs": "agree"}, "of_which_zero_point_kJ_mol": -13.4, "reaction_entropy_at_298_K_J_mol_K": -36.3, "ωB97M-V_reaction_free_energy_at_1_bar_kJ_mol": {"100 °C": 102.1, "200 °C": 106.5, "300 °C": 111.0, "400 °C": 115.5}, "paths": [{"whole_spin": "quartet", "tries": 76, "path": "The lowest found. A lower one may exist.", "stages": [{"no_barrier": "On the potential the free products can fall together into the reactants' complex with no barrier. ωB97X-D3(BJ) single points at 22 places on that approach, from +4 to -157 kJ/mol over those molecules in their lowest spins, show none over 4 kJ/mol, though one between two of them wouldn't show, and that functional and basis tend to bind more than ωB97M-V does."}], "lowest_complexes_found": [{"what": "the reactants' complex", "enthalpy_over_the_free_reactants_at_298_K_kJ_mol": {"ωB97M-V": -56.1, "PW6B95-D3(BJ)": -52.7, "PBE0-D3(BJ)": -47.0, "r²SCAN-D4": -47.3, "range": "9.1 kJ/mol, 18% of their mean size", "signs": "agree"}, "entropy_at_298_K_J_mol_K": -184.3, "parting": ["Co–Cl 2.29 Å, order 0.74", "H–O 0.97 Å, order 0.91"], "forming": ["Co–O 2.31 Å, order 0.21", "H–Cl 2.31 Å, order 0.08"], "charge_on_the_first_reactants_atoms_e": -0.08, "spin_on_them": 2.97}]}], "rates": {"no_saddle": "The methods enter only by the reaction's free energy, so their agreement says nothing of the rate's error.", "°C": [100, 200, 300, 400], "log10_rate_constant_cm3_per_molecule_and_s": {"ωB97M-V": [-23.7, -21.1, -19.4, -18.2], "PW6B95-D3(BJ)": [-23.7, -21.2, -19.5, -18.3], "PBE0-D3(BJ)": [-24.3, -21.6, -19.8, -18.6], "r²SCAN-D4": [-22.7, -20.4, -18.8, -17.7], "range": [1.6, 1.2, 1.0, 0.9]}, "ωB97M-V_log10_chance_per_collision": [-14.2, -11.7, -10.0, -8.9], "ωB97M-V_limited_at_300_°C_by": "the products' parting, so this is only a ceiling, and the need to line up can make the real rate far lower"}, "run_times": ["search over shapes, conformers and spins, with the learned potential OrbMol-v2, 2 runs (27 to 37 atoms): 89 to 274 s each on 16 vCPUs (AMD EPYC).", "ωB97X-D3(BJ) relaxations and vibrations, and single points in four functionals, in PySCF, 2 runs (27 to 37 atoms): 9,839 to 39,542 s each on 16 vCPUs (AMD EPYC).", "search over shapes, conformers and spins, with the learned potential OrbMol-v2, 2 runs (2 to 12 atoms): 10 to 19 s each on 4 vCPUs (AMD EPYC).", "ωB97X-D3(BJ) relaxations and vibrations, and single points in four functionals, in PySCF, 2 runs (2 to 12 atoms): 8 to 201 s each on 4 vCPUs (AMD EPYC).", "search for a reaction's path, with the learned potential OrbMol-v2 (39 atoms): 2,700 s on 16 vCPUs (AMD EPYC).", "ωB97X-D3(BJ) single points along a path, in PySCF (39 atoms): 10,803 s on 32 vCPUs (AMD EPYC).", "ωB97X-D3(BJ) relaxation of a complex, its vibrations, and single points in four functionals, in PySCF (39 atoms): 15,923 s on 32 vCPUs (AMD EPYC)."]}